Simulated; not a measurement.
{"formula": "Pt3Ge", "space_group": "Imma", "property": "plasma frequency and Fermi velocity", "method": {"name": "r²SCAN", "program": "The DFT code and BoltzTraP2 26.3.1", "known_error": "In our tests on 28 metals, its plasma frequencies missed the measured ones by 13% in the median and were mostly too high, most of all in the magnets Fe and FeSn, at 1.7 and 2.6 times the measured."}, "notes": ["BoltzTraP2 interpolated the bands from 1763 irreducible k-points. The sums over the Fermi surface are at 300 K, without spin–orbit coupling. The plasma frequency is Drude's, unscreened. All electrons are taken to have one mean free path λ, which isn't calculated. Correlations that make electrons heavier are left out."], "caution": "The crystal's structure or ground state is in some doubt; see the notes after the results.", "structure": {"cell": {"a": 5.638, "b": 8.014, "c": 5.436}, "sites": [["Pt", "4e", 0, 0.25, 0.0881], ["Pt", "8g", 0.25, 0.5348, 0.25], ["Ge", "4e", 0, 0.25, 0.534]], "relaxed_in": "r²SCAN", "starting_structure": "a guess, made by putting other elements into another crystal's structure, and relaxing or resizing it with learned potentials"}, "values": {"plasma_frequency_eV": 1.72, "rms_fermi_velocity_1e5_m_per_s": 3.1, "resistivity_times_mean_free_path_1e-16_ohm_m2": 53.7, "lowest_plasma_frequency_eV": 1.65, "highest_plasma_frequency_eV": 1.79, "resistivity_times_mean_free_path_along_best_axis_1e-16_ohm_m2": 49.2, "resistivity_times_mean_free_path_along_worst_axis_1e-16_ohm_m2": 61.0}, "ground_state": {"method": "r²SCAN", "program": "dft", "energy_above_hull_meV_per_atom": 9, "magnetic_order": "none"}, "notes_on_the_results": {"notes": ["The plasma frequency is 1.79 eV along a, 1.74 along c and 1.65 along b, with a root mean square of 1.72. On their own k-mesh, these sums have 0.18 states per eV and atom at the Fermi level.", "The resistivity times λ is 49.2 × 10⁻¹⁶ Ω m² along a, 52.3 along c and 61.0 along b, with a harmonic mean of 53.7.", "The remaining notes are on the crystal's structure and ground state.", "Another structure of this formula, one built by analogy with a form of Pt₃Si, in space group C2/m, lies 6 meV per atom below the crystal."]}, "run_times": {"this_property": ["r²SCAN single point with band energies (8 atoms, 7×7×7 k-mesh, bands at 102 k-points): 16 s on 4 vCPUs (AMD EPYC).", "r²SCAN single point with band energies, 7 runs (8 atoms, 7×7×7 k-mesh): from 11 s (bands at 254 k-points) to 19 s (bands at 881 k-points) on 16 vCPUs (AMD EPYC), summing to 95 s.", "BoltzTraP2, band interpolation and Boltzmann transport, 4 runs (8 atoms, 6 bands): from 3 s (102 irreducible k-points) to 24 s (1,763 irreducible k-points) on 4 vCPUs (AMD EPYC), summing to 34 s.", "Together these used 29 vCPU-minutes."]}}